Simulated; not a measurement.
{"formula": "Y7AlS5", "space_group": "Cmcm", "property": "Bader charges", "method": {"name": "r²SCAN, with Bader's analysis of an all-electron density by linearised augmented plane waves (LAPW), on the structure that was relaxed by PAW", "program": "The DFT code, after a first analysis in the DFT code", "known_error": "LAPW is used since a first analysis by PAW showed a very flat density between the atoms. There a small change of the density can create, remove or multiply the electrons outside the atoms, and the DFT code warns that even a small error or strain can change an atom's charge by over 1 e. We give no figure for LAPW's own error, and these values are for one functional, one volume and one k-mesh, and for its default basis. A larger basis can still change or remove a faint maximum."}, "notes": ["Sites are numbered by element in the order of the structure's list, and are given only where an element's atoms differ by 0.05 e or more.", "A Bader charge is not an oxidation state: in a salt it's usually smaller, and in an alloy it also counts how the atoms share the space.", "Our own script averages the atoms' charges, and gives any maximum of the density on a bond between two like atoms of a non-metal or metalloid to those atoms.", "Electrons between the atoms, as in an electride, count as an atom's unless the density has a maximum there."], "structure": {"cell": {"a": 3.904, "b": 13.023, "c": 23.396}, "sites": [["Y", "4c", 0, 0.4795, 0.25], ["Y", "8f", 0, 0.0941, 0.6131], ["Y", "8f", 0, 0.1805, 0.1745], ["Y", "8f", 0, 0.363, 0.5358], ["Al", "4c", 0, 0.8046, 0.25], ["S", "4a", 0, 0, 0], ["S", "8f", 0, 0.2739, 0.0703], ["S", "8f", 0, 0.4542, 0.6395]], "relaxed_in": "r²SCAN", "starting_structure": "a guess, made by putting other elements into another crystal's structure, and relaxing or resizing it with learned potentials"}, "values": {"mean_charges_e": {"Y": 1.57, "Al": -2.27, "S": -1.71}, "charges_of_unlike_sites_e": {"Y1": 1.32, "Y2": 1.66, "Y3": 1.41, "Y4": 1.77, "S1": -1.63, "S2": -1.72, "S3": -1.74}, "mean_basin_volumes_Å3": {"Y": 17.2, "Al": 40.5, "S": 27.0}, "electrons_outside_the_atoms_per_formula_unit": 0.16}, "ground_state": {"method": "r²SCAN", "program": "dft", "energy_above_hull_meV_per_atom": 1, "magnetic_order": "none"}, "notes_on_the_results": {"notes": ["The density has maxima away from the nuclei, whose 0.16 electrons per formula unit belong to no atom.", "Those maxima are faint: on the way to a nearby nucleus the density falls by at most 0.093%. The charges of a formula unit's atoms add up to the electrons outside the atoms, and so depend on them too.", "No other run in this record confirms LAPW's figures."]}, "run_times": {"this_property": ["r²SCAN single point with Bader charges (26 atoms, 216 k-points): 20 s on 16 vCPUs (AMD EPYC).", "r²SCAN all-electron LAPW single point with Bader charges (26 atoms, 216 k-points): 4.8 min on 4 vCPUs (Intel Xeon).", "Together these used 25 vCPU-minutes."]}}